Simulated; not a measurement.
{"series": "Adsorption of HNMe2 on hydroxylated (0001) faces of semiconductors", "what_changes": "the compound", "about": "These values are gathered from the members' own records, and the series may have further members that aren't given here. A pair of members is compared in the methods that have both. The methods disagree on it if two put it in opposite orders, each by more than any stated margin, and it's otherwise too close to tell if one is within that margin. Signs are counted likewise. A percentage is null where the mean size is within the margin. Agreement between methods doesn't show that they're right.", "quantities": [{"quantity": "adsorption energy, in eV", "methods_and_checks": ["Plane-wave PAW DFT, with one adsorbate in a periodic slab's cell. A learned potential proposed the poses, r²SCAN+rVV10 relaxed the best, and the other functionals took its lowest structure, which they relaxed again on metals and left as it was elsewhere, so another form may be lower in them. Each value is for the lowest structure found in which the adsorbate stays whole, counted from the clean slab and the free adsorbate, and is negative for binding. A member that reacted in every start, or in effect in its lowest structure, is missing. Reactions weren't searched for and no barrier was calculated, so a member with no remark on a lower product may be only metastable too. Members can also differ in their cell, as each one's coverage shows, and unlike surfaces in their slab's thickness and in how fully they're ended."], "members": [{"member": "4H-SiC(0001), with one OH on each top Si atom", "note": "1.0 per nm²; hydrogen-bonded; its class is unchecked against measurements", "r²SCAN+rVV10": -0.65, "rev-vdW-DF2": -0.63, "RPBE-D3": -0.57, "HSE06-D3": -0.62, "ωB97M-V": -0.57}, {"member": "AlN(0001), with OH on three in four of the top Al atoms and H₂O on the rest", "note": "1.0 per nm²; hydrogen-bonded; counted from a metastable form of the clean slab; the search also met a lower product of a reaction, at -1.14 eV in r²SCAN+rVV10; its class is unchecked against measurements", "r²SCAN+rVV10": -0.64, "rev-vdW-DF2": -0.63, "RPBE-D3": -0.6, "HSE06-D3": -0.64, "ωB97M-V": -0.57}, {"member": "GaN(0001), with OH on three in four of the top Ga atoms and H₂O on the rest", "note": "1.0 per nm²; hydrogen-bonded; counted from a metastable form of the clean slab; the search also met a lower product of a reaction, at -1.20 eV in r²SCAN+rVV10; its class is unchecked against measurements", "r²SCAN+rVV10": -0.73, "rev-vdW-DF2": -0.71, "RPBE-D3": -0.69, "HSE06-D3": -0.71, "ωB97M-V": -0.65}, {"member": "hydroxylated wurtzite ZnO(0001), with 5.6 bridging OH per nm²", "note": "0.9 per nm²; N bonded to the surface's Zn at 2.10 Å, hydrogen-bonded, with 1 Zn–O bond of the slab opened; its class is unchecked against measurements", "r²SCAN+rVV10": -1.13, "rev-vdW-DF2": -0.97, "RPBE-D3": -1.17, "HSE06-D3": -1.09, "ωB97M-V": -1.08}], "agreement": {"margin": 0.05, "all methods": {"on_each_member's_sign": {"agree": 4, "disagree": 0}, "on_each_pair's_order": {"agree": 5, "disagree": 0, "too_close_to_tell": 1}}, "rev-vdW-DF2 against r²SCAN+rVV10": {"on_each_member's_sign": {"agree": 4, "disagree": 0}, "on_each_pair's_order": {"agree": 5, "disagree": 0, "too_close_to_tell": 1}, "mean_difference": 0.0525, "mean_absolute_difference_as_percent_of_the_mean_size": 6.7, "mean_absolute_difference_in_changes_between_members_as_percent_of_their_mean_size": 29.0}, "RPBE-D3 against r²SCAN+rVV10": {"on_each_member's_sign": {"agree": 4, "disagree": 0}, "on_each_pair's_order": {"agree": 5, "disagree": 0, "too_close_to_tell": 1}, "mean_difference": 0.03, "mean_absolute_difference_as_percent_of_the_mean_size": 6.3, "mean_absolute_difference_in_changes_between_members_as_percent_of_their_mean_size": 23.2}, "HSE06-D3 against r²SCAN+rVV10": {"on_each_member's_sign": {"agree": 4, "disagree": 0}, "on_each_pair's_order": {"agree": 5, "disagree": 0, "too_close_to_tell": 1}, "mean_difference": 0.0225, "mean_absolute_difference_as_percent_of_the_mean_size": 2.9, "mean_absolute_difference_in_changes_between_members_as_percent_of_their_mean_size": 8.4}, "ωB97M-V against r²SCAN+rVV10": {"on_each_member's_sign": {"agree": 4, "disagree": 0}, "on_each_pair's_order": {"agree": 5, "disagree": 0, "too_close_to_tell": 1}, "mean_difference": 0.07, "mean_absolute_difference_as_percent_of_the_mean_size": 8.9, "mean_absolute_difference_in_changes_between_members_as_percent_of_their_mean_size": 6.5}}}]}